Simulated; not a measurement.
{"material": "Cm InGa₃N₄(010) [wurtzite (11-20)] on Fd-3m Si(100)", "family": "junctions of semiconductors and insulators", "design": {"substrate": "Si", "film": "InGa3N4", "fit": 1}, "method": "One abrupt interface between two stoichiometric slabs in vacuum, at 0 K, with the film strained to the substrate. Indices are on the axes of each space group's standard setting. Each crystal was relaxed beforehand in r²SCAN+rVV10 in VASP. The learned potential PET-MAD ranked its faces and endings, and with D3 chose the arrangement, and but for magnetic metals and some other magnets set the film's thinning and inner displacements and each slab's far face, which DFT holds as they are. r²SCAN+rVV10 in our DFT code (PAW, 480 eV, dipole correction) relaxed up to 6 Å on each side of the interface, and the same atoms of each slab alone, for up to three pairs of endings. The values are those of the pair with the highest work of separation less the cost of its two cuts, which is the potential's less what the bare slabs gain in DFT. Band edges are those of the unstrained bulk crystals in HSE06, plus any spin–orbit shift from r²SCAN in VASP, lined up by the atoms' potentials in each slab's middle, and followed to the interface along any field there.", "check_against_measurements": {"summary": "The valence offsets were compared with published measurements on 103 pairs, whatever face was measured, and the conduction offsets on 40, many of them derived from measured gaps. They were 0.91 and 0.93 eV off (root mean square). Half of the valence offsets were within 0.38 eV, but 19 missed by over 1 eV, and the worst by 3.9 eV. Sorted afterwards, those with a face that is said to be made neutral by a partly filled plane, or with a warning of a field, did no better than predicting no change, and those with a gap of over 6 eV were about 1.2 eV off. The work and the dipole are unchecked. About a fifth of the library was added after this comparison: most of its magnets, ordered alloys and semimetals, every crystal of over 24 atoms, and those with Pr, Nd or a noble gas.", "properties": {"valence offset": {"bar": "missed, with a mean error in a change of 0.92 eV, against a bar of 0.35 and 1.76 for predicting no change", "least_change_taken_as_resolved": "0.95 eV"}, "conduction offset": {"bar": "missed, with a mean error in a change of 0.70 eV, against a bar of 0.35 and 1.42 for predicting no change", "least_change_taken_as_resolved": "0.95 eV"}}}, "known_limit": "Our DFT code often warns that a k-mesh, which is shifted off Γ, lacks the crystal's symmetry. For 107 bulk crystals with that warning, the HSE06 gaps were within 0.1 eV of VASP's. Its effect on the slabs is untested.", "warnings": ["InGa₃N₄ is a small ordered cell, which stands for a crystal whose mixed atoms are usually disordered. Its gap and band edges may differ from a random one's by a few tenths of an eV.", "Nothing tests how far the two crystals would react in time, or whether this interface could be grown. Other faces, endings or oxygen contents can give very different values."], "caution": "Some of these results are doubtful; see the notes after them.", "substrate": {"formula": "Si", "space_group": "Fd-3m", "lattice_lengths_A": [5.431, 5.431, 5.431], "face": "(100)", "cells_in_the_ending": 1, "outer_planes_before_relaxing": "Si, Si at 1.4 Å, Si at 2.7 Å", "hse06_gap_eV": 1.12, "r2scan_rvv10_gap_without_spin_orbit_coupling_eV": 0.72, "spin_orbit_coupling_included": false, "bare_ionisation_energy_eV": 5.26, "bare_electron_affinity_eV": 4.14}, "film": {"formula": "InGa3N4", "space_group": "Cm", "lattice_lengths_A": [12.058, 3.263, 5.677], "face": "(010)", "cells_in_the_ending": 1, "outer_planes_before_relaxing": "InGa₃N₄, InGa₃N₄ at 1.6 Å", "on_the_relaxed_bare_face": "each element's outermost atom lies at a depth of 0.0 Å for N, 0.1 Å for In and 0.4 Å for Ga", "note": "The lattice lengths are the unstrained crystal's, and the bare levels the strained film's.", "hse06_gap_eV": 2.19, "r2scan_rvv10_gap_without_spin_orbit_coupling_eV": 1.36, "spin_orbit_coupling_included": true, "bare_ionisation_energy_eV": 6.16, "bare_electron_affinity_eV": 3.97}, "fit": "1 cell of InGa₃N₄(010) on 4 of Si(100), with [001] along [001], in 59.0 Å² and 188 atoms; the film is strained by +1.8% and −4.3% in the plane and +1.4% along its normal", "values": {"valence_offset_eV": -1.77, "conduction_offset_eV": -0.7, "work_of_separation_J_per_m2": 2.42, "shortest_distance_across_A": 1.77, "interface_dipole_eV": -0.87, "alignment": "staggered (type II), with the lower conduction edge in InGa₃N₄ and the higher valence edge in Si"}, "standard_errors": {"valence_offset_eV": 0.2, "conduction_offset_eV": 0.2, "interface_dipole_eV": 0.2}, "definitions": {"valence_offset_eV": "The film's valence edge less the substrate's.", "conduction_offset_eV": "The film's conduction edge less the substrate's.", "work_of_separation_J_per_m2": "The energy to part the interface into two relaxed slabs, with the film still strained.", "shortest_distance_across_A": "The shortest distance between an atom of the substrate and one of the film.", "interface_dipole_eV": "How far joining raises the film's levels against the substrate's, from where a common vacuum level puts them.", "standard_errors": "Rough allowances for tied endings, a field in a slab, charge in r²SCAN's bands or a semimetal's gap on the k-mesh. They aren't statistical, and leave out the method's own error."}, "search": ["the learned potential PET-MAD, with D3's dispersion, relaxed 32 placings, and has a work of separation of 2.53 J/m² for this one", "Si ends, before relaxing and in one cell of its face, in Si, Si at 1.4 Å, Si at 2.7 Å", "InGa₃N₄ ends, before relaxing and in one cell of its face, in InGa₃N₄, InGa₃N₄ at 1.6 Å", "InGa₃N₄'s indices are on its ordered cell's axes, and its (010) is the (11-20) face of its parent wurtzite", "the far face of Si, away from the interface, is capped with hydrogen, which the count of atoms includes"], "other_endings": [], "bonding": "shortest distance across 1.77 Å (N–Si, the film's atom first); contacts within 1.17 times their covalent radii and 0.7 Å of both atoms' shortest: N–Si 6.8 per nm² at 1.77–1.82 Å, In–Si 1.7 per nm² at 2.95 Å", "structure": {"cell_A": [[3.84, 3.84, 0.0], [-7.681, 7.681, 0.0], [0.0, 0.0, 60.48]], "symbols": "Si Si Si Si Si Si Si Si Si Si Si Si Si Si Si Si Si H H Si Si Si Si Si Si Si Si Si Si Si Si Si Si Si Si Si H H Si Si Si Si Si Si Si Si Si Si Si Si Si Si Si Si Si H H Si Si Si Si Si Si Si Si Si Si Si Si Si Si Si Si Si H H In Ga Ga Ga N N N N In Ga Ga Ga N N N N In Ga Ga Ga N N N N In Ga Ga Ga N N N N In Ga Ga Ga N N N N In Ga Ga Ga N N N N In Ga Ga Ga N N N N In Ga Ga Ga N N N N In Ga Ga Ga N N N N In Ga Ga Ga N N N N In Ga Ga Ga N N N N In Ga Ga Ga N N N N In Ga Ga Ga N N N N In Ga Ga Ga N N N N", "substrate_atoms": 76, "positions_from_the_learned_potential_A": [[-1.92, 6.06, 8.55], [-3.84, 5.74, 9.84], [0.0, 7.66, 11.19], [-1.92, 3.84, 12.55], [-1.92, 5.76, 13.9], [-3.84, 5.76, 15.26], [-3.84, 3.84, 16.62], [-1.92, 3.84, 17.98], [-1.92, 5.76, 19.33], [-3.84, 5.76, 20.69], [-3.84, 3.84, 22.05], [-1.92, 3.84, 23.41], [-1.92, 5.76, 24.77], [-3.83, 5.75, 26.16], [0.02, 7.62, 27.5], [-1.94, 3.73, 28.96], [-2.53, 5.73, 30.1], [-1.93, 7.53, 8.32], [-1.92, 5.5, 7.17], [-5.76, 6.06, 8.55], [-3.84, 9.58, 9.84], [-3.84, 7.66, 11.19], [-1.92, 7.68, 12.55], [-5.76, 5.76, 13.9], [-3.84, 9.6, 15.26], [-3.84, 7.68, 16.62], [-1.92, 7.68, 17.98], [-5.76, 5.76, 19.33], [-3.84, 9.6, 20.69], [-3.84, 7.68, 22.05], [-1.92, 7.68, 23.41], [-5.76, 5.76, 24.77], [-3.84, 9.59, 26.09], [-3.85, 7.73, 27.48], [-1.93, 7.67, 28.83], [-5.15, 5.73, 30.19], [-5.77, 7.53, 8.32], [-1.92, 9.34, 7.17], [1.92, 2.22, 8.55], [-0.0, 1.9, 9.84], [-3.84, 11.5, 11.19], [-5.76, 7.68, 12.55], [-5.76, 9.6, 13.9], [0.0, 1.92, 15.26], [0.0, 0.0, 16.62], [-5.76, 7.68, 17.98], [-5.76, 9.6, 19.33], [0.0, 1.92, 20.69], [-7.68, 7.68, 22.05], [-5.76, 7.68, 23.41], [-5.76, 9.6, 24.77], [0.0, 1.93, 26.16], [-3.82, 11.46, 27.47], [-5.76, 7.62, 28.89], [1.34, 1.89, 30.04], [1.91, 3.69, 8.32], [-5.76, 9.34, 7.17], [-1.92, 2.22, 8.55], [-0.0, 5.74, 9.84], [0.0, 3.82, 11.19], [1.92, 3.84, 12.55], [1.92, 5.76, 13.9], [0.0, 5.76, 15.26], [0.0, 3.84, 16.62], [1.92, 3.84, 17.98], [-1.92, 1.92, 19.33], [0.0, 5.76, 20.69], [0.0, 3.84, 22.05], [1.92, 3.84, 23.41], [1.92, 5.76, 24.77], [-0.01, 5.77, 26.09], [-0.04, 3.91, 27.48], [1.91, 3.82, 28.76], [-1.17, 1.73, 30.2], [-1.93, 3.69, 8.32], [1.92, 5.5, 7.17], [-5.63, 8.71, 53.16], [-4.78, 5.67, 52.85], [-1.91, 4.77, 52.89], [-0.95, 1.8, 52.81], [-4.08, 7.38, 53.1], [-3.65, 4.28, 53.31], [-0.48, 3.6, 52.97], [0.1, 0.33, 53.16], [0.1, 6.88, 51.59], [0.71, 3.73, 51.45], [-3.75, 10.78, 51.53], [-3.07, 7.55, 51.48], [1.62, 5.41, 51.4], [2.14, 2.41, 51.56], [-2.3, 9.36, 51.46], [-1.8, 6.04, 51.46], [-5.61, 8.85, 49.85], [-5.04, 5.65, 49.78], [-1.85, 4.98, 49.8], [-1.14, 1.74, 49.77], [-4.1, 7.34, 49.8], [-3.64, 4.3, 49.87], [-0.4, 3.57, 49.79], [0.16, 0.26, 49.83], [0.15, 6.91, 48.17], [0.69, 3.72, 48.17], [-3.76, 10.75, 48.17], [-3.06, 7.49, 48.17], [1.66, 5.4, 48.17], [2.13, 2.42, 48.17], [-2.33, 9.33, 48.17], [-1.76, 6.02, 48.17], [-5.61, 8.83, 46.51], [-5.07, 5.64, 46.51], [-1.84, 4.99, 46.51], [-1.14, 1.73, 46.51], [-4.1, 7.32, 46.51], [-3.63, 4.34, 46.51], [-0.41, 3.57, 46.51], [0.16, 0.26, 46.51], [0.15, 6.91, 44.86], [0.69, 3.72, 44.86], [-3.76, 10.75, 44.86], [-3.06, 7.49, 44.86], [1.66, 5.4, 44.86], [2.13, 2.42, 44.86], [-2.33, 9.33, 44.86], [-1.76, 6.02, 44.86], [-5.61, 8.83, 43.21], [-5.07, 5.64, 43.21], [-1.84, 4.99, 43.21], [-1.14, 1.73, 43.21], [-4.1, 7.32, 43.21], [-3.63, 4.34, 43.21], [-0.41, 3.57, 43.21], [0.16, 0.26, 43.21], [0.15, 6.91, 41.55], [0.69, 3.72, 41.55], [-3.76, 10.75, 41.55], [-3.06, 7.49, 41.55], [1.66, 5.4, 41.55], [2.13, 2.42, 41.55], [-2.33, 9.33, 41.55], [-1.76, 6.02, 41.55], [-5.61, 8.83, 39.9], [-5.07, 5.64, 39.9], [-1.84, 4.99, 39.9], [-1.14, 1.73, 39.9], [-4.1, 7.32, 39.9], [-3.63, 4.34, 39.9], [-0.41, 3.57, 39.9], [0.16, 0.26, 39.9], [0.15, 6.91, 38.24], [0.69, 3.72, 38.24], [-3.76, 10.75, 38.24], [-3.06, 7.49, 38.24], [1.66, 5.4, 38.24], [2.13, 2.42, 38.24], [-2.33, 9.33, 38.24], [-1.76, 6.02, 38.24], [-5.61, 8.83, 36.59], [-5.07, 5.64, 36.59], [-1.84, 4.99, 36.59], [-1.14, 1.73, 36.59], [-4.1, 7.32, 36.59], [-3.63, 4.34, 36.59], [-0.41, 3.57, 36.59], [0.16, 0.26, 36.59], [0.14, 6.93, 34.9], [0.72, 3.73, 35.0], [-3.76, 10.76, 34.95], [-3.05, 7.5, 34.99], [1.65, 5.42, 34.95], [2.12, 2.41, 34.9], [-2.32, 9.34, 34.94], [-1.77, 6.03, 34.92], [-5.64, 8.81, 33.26], [-5.02, 5.64, 33.35], [-1.86, 5.01, 33.28], [-1.13, 1.77, 33.36], [-4.11, 7.35, 33.34], [-3.63, 4.28, 33.17], [-0.4, 3.61, 33.33], [0.12, 0.27, 33.28], [0.16, 7.07, 31.27], [0.76, 3.78, 31.82], [-3.75, 10.91, 31.52], [-3.09, 7.61, 31.76], [1.69, 5.45, 31.69], [2.12, 2.37, 31.55], [-2.3, 9.41, 31.69], [-1.79, 6.1, 31.67]], "relaxed_positions_A": [[-1.92, 6.06, 8.55], [-3.84, 5.74, 9.84], [0.0, 7.66, 11.19], [-1.92, 3.84, 12.55], [-1.92, 5.76, 13.9], [-3.84, 5.76, 15.26], [-3.84, 3.84, 16.62], [-1.92, 3.84, 17.98], [-1.92, 5.76, 19.33], [-3.84, 5.76, 20.69], [-3.84, 3.84, 22.05], [-1.92, 3.84, 23.41], [-1.92, 5.76, 24.77], [-3.83, 5.75, 26.15], [0.02, 7.63, 27.51], [-1.93, 3.75, 28.97], [-2.57, 5.73, 30.11], [-1.93, 7.53, 8.32], [-1.92, 5.5, 7.17], [-5.76, 6.06, 8.55], [-3.84, 9.58, 9.84], [-3.84, 7.66, 11.19], [-1.92, 7.68, 12.55], [-5.76, 5.76, 13.9], [-3.84, 9.6, 15.26], [-3.84, 7.68, 16.62], [-1.92, 7.68, 17.98], [-5.76, 5.76, 19.33], [-3.84, 9.6, 20.69], [-3.84, 7.68, 22.05], [-1.92, 7.68, 23.41], [-5.76, 5.76, 24.77], [-3.84, 9.59, 26.09], [-3.85, 7.72, 27.48], [-1.93, 7.67, 28.83], [-5.12, 5.72, 30.18], [-5.77, 7.53, 8.32], [-1.92, 9.34, 7.17], [1.92, 2.22, 8.55], [-0.0, 1.9, 9.84], [-3.84, 11.5, 11.19], [-5.76, 7.68, 12.55], [-5.76, 9.6, 13.9], [0.0, 1.92, 15.26], [0.0, 0.0, 16.62], [-5.76, 7.68, 17.98], [-5.76, 9.6, 19.33], [0.0, 1.92, 20.69], [-7.68, 7.68, 22.05], [-5.76, 7.68, 23.41], [-5.76, 9.6, 24.77], [0.0, 1.92, 26.16], [-3.81, 11.46, 27.47], [-5.74, 7.61, 28.9], [1.32, 1.89, 30.04], [1.91, 3.69, 8.32], [-5.76, 9.34, 7.17], [-1.92, 2.22, 8.55], [-0.0, 5.74, 9.84], [0.0, 3.82, 11.19], [1.92, 3.84, 12.55], [1.92, 5.76, 13.9], [0.0, 5.76, 15.26], [0.0, 3.84, 16.62], [1.92, 3.84, 17.98], [-1.92, 1.92, 19.33], [0.0, 5.76, 20.69], [0.0, 3.84, 22.05], [1.92, 3.84, 23.41], [1.92, 5.76, 24.77], [-0.01, 5.77, 26.1], [-0.04, 3.9, 27.49], [1.92, 3.82, 28.77], [-1.15, 1.76, 30.21], [-1.93, 3.69, 8.32], [1.92, 5.5, 7.17], [-5.62, 8.72, 53.18], [-4.77, 5.68, 52.87], [-1.91, 4.78, 52.91], [-0.95, 1.81, 52.83], [-4.08, 7.39, 53.11], [-3.65, 4.29, 53.32], [-0.48, 3.6, 52.98], [0.1, 0.34, 53.17], [0.1, 6.89, 51.61], [0.72, 3.74, 51.47], [-3.75, 10.79, 51.54], [-3.06, 7.56, 51.49], [1.62, 5.42, 51.41], [2.14, 2.42, 51.58], [-2.3, 9.37, 51.48], [-1.8, 6.05, 51.47], [-5.6, 8.85, 49.86], [-5.04, 5.66, 49.8], [-1.85, 4.99, 49.82], [-1.13, 1.75, 49.79], [-4.09, 7.35, 49.82], [-3.64, 4.31, 49.88], [-0.4, 3.58, 49.81], [0.16, 0.27, 49.84], [0.16, 6.92, 48.18], [0.7, 3.73, 48.18], [-3.75, 10.76, 48.18], [-3.06, 7.5, 48.18], [1.66, 5.41, 48.18], [2.13, 2.43, 48.18], [-2.32, 9.34, 48.18], [-1.75, 6.03, 48.18], [-5.61, 8.84, 46.53], [-5.06, 5.65, 46.53], [-1.83, 5.0, 46.53], [-1.14, 1.74, 46.53], [-4.1, 7.33, 46.53], [-3.63, 4.35, 46.53], [-0.4, 3.58, 46.53], [0.17, 0.27, 46.53], [0.16, 6.92, 44.88], [0.7, 3.73, 44.88], [-3.75, 10.76, 44.88], [-3.06, 7.5, 44.88], [1.66, 5.41, 44.88], [2.13, 2.43, 44.88], [-2.32, 9.34, 44.88], [-1.75, 6.03, 44.88], [-5.61, 8.84, 43.22], [-5.06, 5.65, 43.22], [-1.83, 5.0, 43.22], [-1.14, 1.74, 43.22], [-4.1, 7.33, 43.22], [-3.63, 4.35, 43.22], [-0.4, 3.58, 43.22], [0.17, 0.27, 43.22], [0.16, 6.92, 41.57], [0.7, 3.73, 41.57], [-3.75, 10.76, 41.57], [-3.06, 7.5, 41.57], [1.66, 5.41, 41.57], [2.13, 2.43, 41.57], [-2.32, 9.34, 41.57], [-1.75, 6.03, 41.57], [-5.61, 8.84, 39.91], [-5.06, 5.65, 39.91], [-1.83, 5.0, 39.91], [-1.14, 1.74, 39.91], [-4.1, 7.33, 39.91], [-3.63, 4.35, 39.91], [-0.4, 3.58, 39.91], [0.17, 0.27, 39.91], [0.16, 6.92, 38.26], [0.7, 3.73, 38.26], [-3.75, 10.76, 38.26], [-3.06, 7.5, 38.26], [1.66, 5.41, 38.26], [2.13, 2.43, 38.26], [-2.32, 9.34, 38.26], [-1.75, 6.03, 38.26], [-5.61, 8.84, 36.61], [-5.06, 5.65, 36.61], [-1.83, 5.0, 36.61], [-1.14, 1.74, 36.61], [-4.1, 7.33, 36.61], [-3.63, 4.35, 36.61], [-0.4, 3.58, 36.61], [0.17, 0.27, 36.61], [0.14, 6.94, 34.9], [0.72, 3.74, 34.99], [-3.77, 10.76, 34.95], [-3.04, 7.52, 34.99], [1.65, 5.43, 34.98], [2.12, 2.41, 34.93], [-2.31, 9.35, 34.96], [-1.77, 6.04, 34.95], [-5.64, 8.83, 33.25], [-5.0, 5.66, 33.35], [-1.86, 5.01, 33.29], [-1.14, 1.79, 33.37], [-4.1, 7.37, 33.37], [-3.64, 4.3, 33.18], [-0.4, 3.62, 33.36], [0.12, 0.28, 33.31], [0.15, 7.07, 31.28], [0.69, 3.8, 31.75], [-3.78, 10.94, 31.52], [-3.08, 7.65, 31.76], [1.69, 5.48, 31.7], [2.11, 2.38, 31.56], [-2.28, 9.45, 31.7], [-1.78, 6.1, 31.68]], "largest_force_eV_per_A": 0.046}, "notes_on_the_results": {"warnings": ["In r²SCAN's narrower gaps the two crystals' bands overlap, so charge that passes between them may make the offsets too small."]}, "run_times": ["structure search with the learned potential PET-MAD and D3 (188 atoms): 431 s on 16 vCPUs (AMD EPYC).", "r²SCAN+rVV10 potentials and edges of a bulk crystal in our DFT code, 2 runs (2 to 8 atoms): 5 to 13 s each on 16 vCPUs (AMD EPYC, Intel Xeon).", "HSE06 band edges of a bulk crystal in our DFT code, 2 runs (2 to 8 atoms): 6 to 9 s each on 16 vCPUs (Intel Xeon).", "r²SCAN+rVV10 relaxation of a slab in our DFT code, 3 runs (76 to 188 atoms): 94 to 655 s each on 16 vCPUs (AMD EPYC).", "r²SCAN+rVV10 single point of a slab in our DFT code, 3 runs (76 to 188 atoms): 39 to 231 s each on 16 vCPUs (AMD EPYC, Intel Xeon)."]}